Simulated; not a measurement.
{"property": "migration barrier, by several methods", "host": "AlAs", "host_structure": "zinc-blende", "defect": "interstitial Ca", "charge": 2, "unpaired_electrons": 0, "definition": "The highest point of the lowest path that was found on which the guest can travel without end in at least one direction, counted from the defect's lowest form (a form is a relaxed local minimum), at a fixed charge and spin. As for diffusion in equilibrium, the path needn't pass through that form, though a guest that starts there has to get out of it first. The guest may take a host atom's site while that atom stays beside it (within 3.3 Å for the lowest form, unless the path has a lower one, and about 4.7 Å on the way, or 0.3 Å more in the larger cell). It leaves out the energy to form the defect, and any trapping at others. That path is r²SCAN's, for travel in all three dimensions. Only this charge was tried. It needn't be the stable one at a given Fermi level.", "in_every_method": "The structures are r²SCAN's, in fixed supercells on the host's r²SCAN lattice, and the other methods' values are at those. A method shares the doubts of those that it builds on. There is no zero-point, thermal or spin–orbit term, and the two functionals have no added dispersion term. The values are for supercells with no spin polarisation, and a state with opposite moments on two parts of the defect can be lower. A charged cell has a uniform background, and no correction, which would nearly cancel in a barrier.", "check_against_measurements": "The measured barriers were of guests and vacancies, mostly in silicon, all under 2.1 eV, and none of a halogen. RPA+ and CCSD(T) came no nearer than r²SCAN. The search can miss a lower form or path, which no later method would mend, and a measured barrier can include trapping or be along a harder direction.", "methods": [{"method": "r²SCAN", "program": "dft", "how": "Plane-wave PAW DFT, on the host's r²SCAN lattice, with the supercell fixed and all atoms free. Forms were relaxed from many starts and joined by climbing-image elastic bands, in r²SCAN at 420 eV, in 64 sites with 2×2×2 k-points. The search then went on from its low forms and hops in 216 sites with one mean-value k-point. In all it took 46 relaxations and 14 bands in r²SCAN. r²SCAN's barrier is from single points on the deciding structures, at 520 eV with 2×2×2 k-points. Those runs were made earlier, and aren't among the times below.", "known_error": "It missed 20 measured barriers in covalent semiconductors by 0.11 eV on average (at worst 0.75 too low).", "barrier_eV": 1.5}, {"method": "HSE06", "program": "dft", "how": "r²SCAN's value, plus the change from r²SCAN to HSE06 in self-consistent single points, in 64 sites at 520 eV with 2×2×2 k-points.", "known_error": "It missed 20 measured barriers in covalent semiconductors by 0.14 eV on average (at worst 0.76 too low).", "barrier_eV": 1.51}, {"method": "RPA+ on r²SCAN's orbitals", "program": "dft", "how": "r²SCAN's value, plus the change from r²SCAN to exact exchange with random-phase correlation and a local short-range correction, evaluated once on r²SCAN's orbitals. That is for the whole cell of 64 sites at 500 eV, without the cores' correlation, at the one k-point (½, ½, 0).", "known_error": "It missed 19 measured barriers in covalent semiconductors by 0.11 eV on average (at worst 0.78 too low). Another k-point moved its change by up to 0.24 eV in a test with a small gap, and by 0.03 or less in four others.", "barrier_eV": 1.56, "each_run_with_its_scf": ["16.1 minutes on 32 vCPUs, with 19 GiB", "14.7 minutes on 32 vCPUs, with 19 GiB"]}, {"method": "RPA+ on HSE06's orbitals", "program": "dft", "how": "HSE06's value, plus the change from HSE06 to exact exchange with random-phase correlation and a local short-range correction, evaluated once on HSE06's orbitals. That is for the whole cell of 64 sites at 500 eV, without the cores' correlation, at the one k-point (½, ½, 0).", "known_error": "It missed 20 measured barriers in covalent semiconductors by 0.11 eV on average (at worst 0.77 too low). Other k-points moved its change by up to 0.05 eV in five hops in Si and Ge.", "barrier_eV": 1.56, "each_run_with_its_scf": ["19.9 minutes on 32 vCPUs, with 25 GiB", "18.7 minutes on 32 vCPUs, with 25 GiB"]}, {"method": "CCSD(T) embedded in RPA+", "program": "dft", "how": "The value in RPA+ on HSE06's orbitals, plus the change when coupled cluster with singles, doubles and perturbative triples replaces it for a region around the defect, in the same cell and at the same k-point. It keeps about 8 to 11 virtual natural orbitals for each occupied one, with an MP2 correction for more. The rest of the crystal stays in RPA+.", "known_error": "It missed 20 measured barriers in covalent semiconductors by 0.11 eV on average (at worst 0.73 too low). A larger region or more virtual orbitals moved it by up to 0.03 eV in five simple closed-shell hops.", "why_null": "It wasn't run, since a region of whole shells, with all the nearest neighbours of the atoms that change, would have over about 48 occupied orbitals, the limit that was set for these machines' memory.", "barrier_eV": null}], "structures": {"about": "r²SCAN's places in the smaller cell, in Å, of the atoms near the change, at the minimum and then at the saddle, where like atoms are paired by nearness. The saddle needn't lie beside the minimum, so the arrows needn't show a single hop, and an atom's periodic image may be nearer to the guest than the place that is shown.", "unit_cell_ang": [[5.678, 0.0, 0.0], [0.0, 5.678, 0.0], [0.0, 0.0, 5.678]], "supercell_ang": [[0.0, -11.356, 0.0], [-11.356, 0.0, 0.0], [0.0, 0.0, -11.356]], "atoms": ["Ca 0.00 0.00 0.00 → -0.74 -0.75 0.74", "As 0.00 -2.87 0.00 → 0.12 -3.03 -0.12", "As -2.86 0.00 0.00 → -3.03 0.12 -0.12", "As 0.00 0.00 2.86 → 0.12 0.12 3.03", "Al -1.59 1.59 1.59 → -1.55 1.75 1.55", "Al 1.59 -1.59 1.59 → 1.76 -1.55 1.55", "Al -1.59 -1.59 -1.59 → -1.55 -1.55 -1.76", "Al 1.59 1.59 -1.59 → 1.40 1.40 -1.40", "As 0.00 2.87 0.00 → -0.01 2.85 0.01", "As 2.87 0.00 0.00 → 2.85 -0.01 0.01", "As 0.00 0.00 -2.87 → -0.01 -0.01 -2.85"]}, "run_times": ["r²SCAN single point, in the DFT code, 2 runs (65 atoms): 21 s each on 16 vCPUs (AMD EPYC).", "HSE06 single point, in the DFT code, 2 runs (65 atoms): 106 to 132 s each on 16 vCPUs (AMD EPYC).", "RPA+ single point on r²SCAN's orbitals, in the DFT code, 2 runs (65 atoms): 884 to 969 s each on 32 vCPUs (AMD EPYC).", "RPA+ single point on HSE06's orbitals, in the DFT code, 2 runs (65 atoms): 1,121 to 1,198 s each on 32 vCPUs (AMD EPYC)."]}